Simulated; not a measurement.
{"reaction": "Si(CH3)3(N(CH3)2) + HCOOH → Si(CH3)2(N(CH3)2)(OCHO) + CH4", "what": "Protolysis in the gas: the HCOO of HCOOH takes the place of CH3 on Si, and that leaves with its H.", "about": "One reaction of two uncharged molecules in the gas. The first is a precursor for atomic layer or chemical vapour deposition, a fragment of one or the product of its earlier exchanges, and the other a co-reactant, etchant, by-product or radical that it may meet. Such reactions run where doses overlap, and are only analogues of those on a surface. The reaction was listed by rule, so the same pair may react faster in another way, and its molecules may never have been made. Each is taken as a monomer, though some, such as BH3 and many of Al's, dimerise. Formulas show which atoms are joined, and no multiple bonds.", "method": {"program": "PySCF 2.15.1, in Gaussian basis sets with density fitting. Elements beyond Kr have scalar-relativistic core potentials, and lighter ones no relativity.", "search": "The learned potential OrbMol-v2 searched each molecule's shapes, conformers and spins. It sought the path from random guesses with the bonds half made, and by drawing the free molecules together, and followed each saddle down on both sides. Isomers of one complex are taken to interconvert freely.", "structures": "The lowest few forms of each molecule and the lowest path's saddles were relaxed in ωB97X-D3(BJ), in def2-TZVP with def2-SVP on C and H. So were that path's intermediates, and the reactants' complex and the deepest one where the potential binds them by over 34 kJ/mol, in one whole spin. That functional also gave the harmonic vibrations (by finite differences), the dipoles, the Mayer bond orders and the Hirshfeld charges, whose free atoms are spherical, spin-restricted Hartree–Fock ones.", "energies": "Single points on those structures in def2-TZVPD, with no counterpoise correction. ωB97M-V is the main method, and each molecule has the spin that is lowest in it. Open shells are unrestricted, and so is a singlet saddle, pair's complex or molecule with a partly filled d shell, where ωB97X-D3(BJ) finds that lower. Those states were tested for stability only in that functional, from which the others start. The d⁰ molecules of Cr, Ru and Os were tested too, unless a doubt says otherwise, but are taken as open shells only where all four functionals prefer that by 8 kJ/mol or more, since exact exchange favours it. Other singlet molecules are restricted and untested. r²SCAN has no exact exchange, and usually puts barriers too low. Spin–orbit coupling is left out, but for the levels of free O, OH and halogen atoms, which are from separate first-order PBE0 runs in our DFT code.", "CCSD(T)": "On restricted Hartree–Fock orbitals with a frozen core, in def2-TZVPP, plus MP2's change on going to def2-QZVPP. It isn't extrapolated to a complete basis. Transition metals' outer s and p shells, and the d shells of Ga to Br and In to I, are correlated in these valence bases with no counterpoise correction, which overbinds their saddles and complexes (by up to 26 kJ/mol, or 39%, in a few tests in MP2).", "thermal_terms": "Ideal gases at 1 bar, of rigid rotors with unscaled harmonic vibrations, each in one conformer. The entropy of modes under about 100 cm⁻¹ is damped by Grimme's formula. All the methods share these terms.", "rates": "Transition-state theory from the free reactants over each saddle, with Eckart's tunnelling. That is in series with their meeting, as hard spheres 5 Å across, and with the products' parting, by detailed balance with such a meeting (or for a single product, with its falling apart at kT/h). They're forward rates, in the limit of high pressure, with any complex in a steady state. An error of 10 kJ/mol changes one eightfold at 300 °C. The shared entropies' error can be tenfold too, and isn't in the spread."}, "known_errors": ["Against measurements on small molecules, ωB97M-V missed three of our five marks. Its reaction enthalpies are off by 7 kJ/mol on average (8%) in 27 cases with no transition metal, which passed, and by 20 (24%) in 14 with one, which missed. Its 16 rates of abstraction are off threefold on average, which passed. Its 12 other rates are off twentyfold, and their changes between like cases by 106%, which missed. The worst are its only two of transition metals: Ti(NMe2)4 with NH3 is ten million times too slow, for no known reason, and Fe(CO)4 with H2, which changes spin, 20,000 times too fast. Its 20 activation energies are off by 7 kJ/mol (42%), which missed. In that order CCSD(T), which lacks that Ti case, is off by 6%, 16%, elevenfold, eightfold and 21%. Four more cases have no calculated rate. Nearly all the rates are of silanes and germanes, and none is of Mo, W, Ru, Rh or Ir, nor of an exchange between centres, a silylation, an addition to an oxo or a transfer of O.", "In 47 random cases with a rate, most of them small, a separate search from other random starts gave one over ten times higher in 1 (2%), by 300,000 times, and over ten times lower in 2.", "DFT refines only the potential's lowest saddle for a stage, unless that fails. "], "molecules": {"Si(CH3)3(N(CH3)2)": {"spin": "singlet", "reacting_bonds": ["Si–C 1.87 Å, order 1.13"], "charges_e": ["Si +0.41"], "dipole_D": 0.31, "symmetry_number": 1}, "HCOOH": {"spin": "singlet", "reacting_bonds": ["H–O 0.97 Å, order 0.95"], "dipole_D": 1.52, "symmetry_number": 1}, "Si(CH3)2(N(CH3)2)(OCHO)": {"spin": "singlet", "reacting_bonds": ["Si–O 1.72 Å, order 0.92; summed over that group's 2 donor atoms, 0.99"], "charges_e": ["Si +0.46"], "dipole_D": 1.79, "symmetry_number": 1}, "CH4": {"spin": "singlet", "reacting_bonds": ["H–C 1.10 Å, order 1.00"], "dipole_D": 0.0, "symmetry_number": 12}}, "reaction_enthalpy_at_298_K_kJ_mol": {"ωB97M-V": -121.4, "PW6B95-D3(BJ)": -124.0, "PBE0-D3(BJ)": -112.8, "r²SCAN-D4": -122.0, "CCSD(T)": -121.9, "range": "11.2 kJ/mol, 9% of their mean size", "signs": "agree"}, "of_which_zero_point_kJ_mol": -1.4, "reaction_entropy_at_298_K_J_mol_K": -30.0, "ωB97M-V_reaction_free_energy_at_1_bar_kJ_mol": {"100 °C": -110.0, "200 °C": -106.7, "300 °C": -103.4, "400 °C": -99.9}, "paths": [{"whole_spin": "singlet", "tries": 176, "path": "The lowest found. A lower one may exist.", "stages": [{"imaginary_mode_cm-1": "1079i", "enthalpy_over_the_free_reactants_at_298_K_kJ_mol": {"ωB97M-V": 147.8, "PW6B95-D3(BJ)": 144.7, "PBE0-D3(BJ)": 142.4, "r²SCAN-D4": 131.6, "range": "16.2 kJ/mol, 11% of their mean size", "signs": "agree"}, "of_which_zero_point_kJ_mol": -1.5, "entropy_at_298_K_J_mol_K": -195.7, "parting": ["Si–C 2.15 Å, order 0.61", "H–O 1.37 Å, order 0.36"], "forming": ["Si–O 2.30 Å, order 0.33; summed over that group's 2 donor atoms, 0.36", "H–C 1.30 Å, order 0.51"], "charge_on_the_first_reactants_atoms_e": 0.2, "structure_Å": "C 0.00 0.00 0.00; H 0.62 0.86 0.29; H 0.51 -0.52 -0.84; H -0.01 -0.70 0.86; N -1.35 0.41 -0.34; C -2.16 -0.73 -0.72; H -2.23 -1.45 0.12; H -3.19 -0.42 -0.97; H -1.75 -1.28 -1.59; Si -1.66 2.00 -1.01; C -3.52 2.12 -0.92; H -3.81 3.17 -0.79; H -4.03 1.74 -1.81; H -3.87 1.55 -0.04; C -0.62 3.15 0.01; H 0.30 3.46 -0.51; H -1.20 4.07 0.19; H -0.36 2.70 0.98; C -0.66 1.42 -2.83; H -0.71 0.33 -2.91; H -0.35 1.85 -3.79; H 0.18 1.69 -2.17; O -1.87 3.95 -2.22; C -2.49 3.80 -3.30; H -2.84 4.71 -3.84; O -2.72 2.67 -3.83; H -1.81 1.95 -3.11"}], "lowest_complexes_found": [{"what": "the reactants' complex", "enthalpy_over_the_free_reactants_at_298_K_kJ_mol": {"ωB97M-V": -48.3, "PW6B95-D3(BJ)": -44.3, "PBE0-D3(BJ)": -52.5, "r²SCAN-D4": -54.0, "range": "9.7 kJ/mol, 19% of their mean size", "signs": "agree"}, "entropy_at_298_K_J_mol_K": -165.9, "parting": ["Si–C 1.87 Å, order 1.16", "H–O 1.03 Å, order 0.85"], "forming": ["Si–O 3.55 Å, order 0.00", "H–C 3.21 Å, order 0.00"], "other_bonds_between_the_two": ["N–H 1.66 Å, order 0.15"], "charge_on_the_first_reactants_atoms_e": 0.14}]}], "rates": {"°C": [100, 200, 300, 400], "log10_rate_constant_cm3_per_molecule_and_s": {"ωB97M-V": [-36.9, -32.5, -29.6, -27.4], "PW6B95-D3(BJ)": [-36.5, -32.2, -29.3, -27.2], "PBE0-D3(BJ)": [-36.2, -31.9, -29.1, -27.0], "r²SCAN-D4": [-34.7, -30.7, -28.1, -26.2], "range": [2.2, 1.8, 1.5, 1.2]}, "ωB97M-V_log10_chance_per_collision": [-27.5, -23.1, -20.2, -18.1], "ωB97M-V_limited_at_300_°C_by": "a saddle", "ωB97M-V_tunnelling_factor_at_the_highest_saddle": [2.3, 1.6, 1.4, 1.3]}, "run_times": ["search over shapes, conformers and spins, with the learned potential OrbMol-v2, 4 runs (5 to 22 atoms): 9 to 197 s each on 4 vCPUs (AMD EPYC, Intel Xeon).", "ωB97X-D3(BJ) relaxations and vibrations, and single points in four functionals, in PySCF, 2 runs (22 atoms): 660 to 1,637 s each on 8 vCPUs (AMD EPYC).", "ωB97X-D3(BJ) relaxations and vibrations, and single points in four functionals, in PySCF, 2 runs (5 atoms): 15 to 63 s each on 4 vCPUs (AMD EPYC).", "search for a reaction's path, with the learned potential OrbMol-v2, 2 runs (27 atoms): 990 to 1,196 s each on 16 vCPUs (AMD EPYC).", "ωB97X-D3(BJ) saddle search and vibrations, and single points in four functionals, in PySCF (27 atoms): 2,614 s on 8 vCPUs (AMD EPYC).", "ωB97X-D3(BJ) relaxation of a complex, its vibrations, and single points in four functionals, in PySCF (27 atoms): 2,754 s on 8 vCPUs (AMD EPYC).", "CCSD(T) in a triple-zeta basis, and MP2 in that and a quadruple-zeta one, in PySCF, 2 runs (22 atoms): 2,165 to 3,840 s each on 32 vCPUs (AMD EPYC, Intel Xeon).", "CCSD(T) in a triple-zeta basis, and MP2 in that and a quadruple-zeta one, in PySCF, 2 runs (5 atoms): 7 to 26 s each on 4 vCPUs (AMD EPYC)."]}